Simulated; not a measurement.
{"formula": "Ba3PAt2", "space_group": "C2/m", "property": "relaxed structure and formation energy", "method": {"name": "r²SCAN+rVV10", "program": "our DFT code", "known_error": "On compounds with a large volume per atom in our tests, it missed measured formation enthalpies by 0.06 eV per atom and volumes by 1.7% on average."}, "notes": ["A learned potential took the relaxation's first steps, and DFT finished it. No distortion of lower symmetry was looked for, except any that an order of spins or orbitals brings, so the crystal may be unstable against one.", "The values with spin–orbit coupling rest on a further run, with no atom moved. All the others leave it out. In our tests on six compounds, our DFT code and VASP differed by 0.01 eV per atom on average in the coupling's effect on the formation energy.", "The hull is built from a list of measured and predicted phases of these elements, in the same method. Most of those were relaxed by a learned potential and then loosely by DFT, which in a few left the potential's cell as it was.", "The states at the Fermi level are averaged over about 0.1 eV.", "A label such as Ba1 counts that element's sites, in the structure's order.", "Our list of phases has no other structure of this formula, so none was compared.", "Nearly all the compounds of At from which the hull is built are copies of like elements' compounds, so a missing competing phase is likelier than usual.", "Spin–orbit coupling, left out unless a result names it, is strong in At. In our r²SCAN tests it raised four astatides' formation energies by 0.2 eV per At atom, lowered KAtF₄'s by as much, and narrowed the astatides' gaps by up to 0.9 eV.", "Astatine has no stable isotope, so this crystal is radioactive."], "structure": {"cell": {"a": 8.385, "b": 14.474, "c": 8.752, "beta": 108.52}, "sites": [["Ba", "4i", 0.298, 0, 0.7951], ["Ba", "8j", 0.2449, 0.317, 0.7866], ["P", "4g", 0, 0.3314, 0], ["At", "2a", 0, 0, 0], ["At", "2d", 0, 0.5, 0.5], ["At", "4h", 0, 0.1537, 0.5]], "relaxed_in": "r²SCAN+rVV10", "before_relaxation": {"source": "a guess, made by putting other elements into another crystal's structure, with its cell estimated from like compounds, by learned potentials and a fit to DFT's volumes", "space_group": "C2/m", "cell": {"a": 8.437, "b": 14.589, "c": 8.781, "beta": 108.49}, "sites": [["Ba", "4i", 0.3022, 0, 0.7992], ["Ba", "8j", 0.2436, 0.3146, 0.7877], ["P", "4g", 0, 0.3306, 0], ["At", "2a", 0, 0, 0], ["At", "2d", 0, 0.5, 0.5], ["At", "4h", 0, 0.148, 0.5]]}}, "values": {"formation_energy_eV_per_atom": -1.538, "energy_above_hull_meV_per_atom": 0, "band_gap_eV": 0.0, "states_at_fermi_level_per_eV_per_atom": 0.49, "unenhanced_sommerfeld_coefficient_mJ_per_K2_per_mol_of_atoms": 1.15, "density_g_per_cm3": 5.69, "volume_Å3_per_atom": 41.97, "magnetic_order": "none", "formation_energy_with_spin_orbit_eV_per_atom": -1.463, "band_gap_with_spin_orbit_eV": 0.0, "states_at_fermi_level_with_spin_orbit_per_eV_per_atom": 0.49, "dimensions_of_bonding": 3, "is_polar": false, "nearest_neighbours_Å": {"Ba–P": 3.18, "Ba–At": 3.51}, "neighbours": {"Ba1": "2 P at 3.18 Å (100° apart) and 4 At (2 at 3.51 and 2 at 3.71 Å) [BaP₂At₄ octahedron, angles 74 to 100°]", "Ba2": "2 P at 3.18 and 3.19 Å (98° apart) and 4 At at 3.54 to 3.80 Å [BaP₂At₄ octahedron, angles 78 to 98°]", "P": "6 Ba (4 at 3.18 and 2 at 3.19 Å)", "At1": "6 Ba (2 at 3.51 and 4 at 3.54 Å)", "At2": "6 Ba (2 at 3.51 and 4 at 3.78 Å)", "At3": "6 Ba (2 at 3.58, 2 at 3.71 and 2 at 3.80 Å)"}, "lowest_mixture_of_other_formulas": [{"formula": "Ba4PAt4", "space_group": "C2/m", "share_of_atoms": 0.5, "formation_energy_eV_per_atom": -1.623, "structure_is_by_analogy": true}, {"formula": "Ba2PAt", "space_group": "R-3m", "share_of_atoms": 0.444, "formation_energy_eV_per_atom": -1.611, "structure_is_by_analogy": true}, {"formula": "Ba", "share_of_atoms": 0.056}], "energy_above_that_mixture_meV_per_atom": -10}, "notes_on_the_results": {"notes": ["The formation energy is relative to bcc Ba, black P (measured enthalpies usually start from red P or else from white P, which lies higher) and solid At₂ (a calculated form, as the solid has never been made).", "The relaxed crystal is itself among the listed phases, one built by analogy with a form of Ba₃PI₂.", "No moments survive from a start with parallel spins."]}, "run_times": {"relaxation_and_ground_state": ["The learned potential PET-MAD, first guess at the structure, which DFT may not use (12 atoms): 8 s on 4 vCPUs (AMD EPYC).", "Our DFT code, r²SCAN+rVV10 single point, 3 runs (12 atoms): from 18 s (84 k-points, light settings) to 44 s (84 k-points, spin-polarised, light settings) on 16 vCPUs (Intel Xeon), summing to 97 s.", "Our DFT code, r²SCAN+rVV10 relaxation, 2 runs (12 atoms): 1.7 min (192 k-points, 2 steps) and 5.0 min (84 k-points, 14 steps) on 16 vCPUs (Intel Xeon).", "Our DFT code, r²SCAN+rVV10 single point with band energies (12 atoms, 100 k-points, bands at 150 k-points): 76 s on 16 vCPUs (Intel Xeon).", "Our DFT code, r²SCAN+rVV10 single point with density of states (12 atoms, 36 k-points, 288-point k-mesh for the density of states): 44 s on 16 vCPUs (Intel Xeon).", "Our DFT code, r²SCAN+rVV10+SOC single point with density of states (12 atoms, 36 k-points, 288-point k-mesh for the density of states): 5.7 min on 16 vCPUs (Intel Xeon).", "Together these used 4.3 vCPU-hours."]}}